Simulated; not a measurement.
{"formula": "ScMn2Sn2", "space_group": "I4/mmm", "property": "Bader charges", "method": {"name": "r²SCAN, with Bader's analysis of the density", "program": "our DFT code", "known_error": "In our tests on over 100 crystals, our DFT code's and VASP's mean charges of an element differed by 0.01 e in the median, and by about 0.3 e at most, in perchlorates, where our DFT code's match a calculation with all the electrons."}, "notes": ["A Bader charge is not an oxidation state: in a salt it's usually smaller, and in an alloy it also counts how the atoms share the space.", "Our own script averages the atoms' charges, and gives any maximum of the density on a bond between two like atoms of a non-metal or metalloid to those atoms.", "Electrons between the atoms, as in an electride, count as an atom's unless the density has a maximum there.", "The values leave out spin–orbit coupling.", "The remaining notes are on the crystal's structure and ground state.", "r²SCAN can give a metal moments that are too large, or that the real one lacks, and can choose the wrong order.", "r²SCAN's large moments on Mn made several metals' volumes over 5% too large in our tests."], "structure": {"cell": {"a": 4.157, "c": 12.336}, "sites": [["Sc", "2a", 0, 0, 0], ["Mn", "4d", 0, 0.5, 0.25], ["Sn", "4e", 0, 0, 0.3897]], "relaxed_in": "r²SCAN", "starting_structure": "a guess, made by putting other elements into a known structure and scaling its cell"}, "values": {"mean_charges_e": {"Sc": 1.51, "Mn": 0.39, "Sn": -1.15}, "mean_basin_volumes_Å3": {"Sc": 14.2, "Mn": 15.9, "Sn": 30.3}}, "ground_state": {"method": "r²SCAN", "program": "our DFT code", "energy_above_hull_meV_per_atom": 163, "magnetic_order": "ferromagnetic"}, "run_times": {"this_property": ["Our DFT code, r²SCAN single point with Bader charges (5 atoms, 1,152 k-points, spin-polarised): 64 s on 4 vCPUs (AMD EPYC)."]}}